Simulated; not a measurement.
{"formula": "FrLi(NH2)2", "space_group": "P6_222", "property": "band gap", "method": {"name": "HSE06, without phonons or spin–orbit coupling, but for the values that name the coupling", "program": "dft", "known_error": "In our tests on 150 semiconductors to which it gave 1 to 4 eV, HSE06 missed the measured gap by 0.3 eV on average, and was up to about 1 eV too narrow in ionic ones."}, "notes": ["The change that spin–orbit coupling makes to the gap is from HSE06 made self-consistent with it.", "The remaining notes are on the crystal's structure and ground state.", "Nearly all the compounds of Fr from which the hull is built are copies of like elements' compounds, so a missing competing phase is likelier than usual."], "values": {"band_gap_eV": 3.19, "gap_type": "direct", "valence_top_at": "Γ", "conduction_bottom_at": "Γ", "least_direct_gap_eV": 3.19, "band_gap_with_spin_orbit_eV": 3.16, "least_direct_gap_with_spin_orbit_eV": 3.16}, "structure": {"cell": {"a": 6.431, "c": 8.409}, "sites": [["Fr", "3c", 0.5, 0, 0], ["Li", "3b", 0, 0, 0.5], ["N", "6i", 0.1414, 0.2828, 0], ["H", "12k", 0.0933, 0.397, 0.0504]], "relaxed_in": "r²SCAN", "starting_structure": "a guess, made by putting other elements into another crystal's structure, with its cell estimated from like compounds, by learned potentials and a fit to DFT's volumes"}, "ground_state": {"method": "r²SCAN", "program": "dft", "energy_above_hull_meV_per_atom": 0, "band_gap_eV": 2.43, "band_gap_with_spin_orbit_eV": 2.42, "magnetic_order": "none"}, "notes_on_the_results": {"notes": ["The valence bands are as high at M, to within 0.01 eV."]}, "run_times": {"this_property": ["HSE06 single point with band energies (24 atoms, 48 k-points, bands at 4 k-points): 32 s on 32 vCPUs (AMD EPYC).", "HSE06 single point with band energies (24 atoms, 18 k-points, bands at 1 k-point): 8 s on 16 vCPUs (AMD EPYC).", "HSE06+SOC single point with band energies (24 atoms, 18 k-points, bands at 1 k-point): 3.7 min on 32 vCPUs (AMD EPYC).", "Together these used 2.3 vCPU-hours."]}}